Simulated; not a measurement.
{"reaction": "Hf(CH3O)3F + HF → Hf(CH3O)2F2 + CH3OH", "what": "Protolysis in the gas: the F of HF takes the place of CH3O on Hf, and that leaves with its H.", "about": "One reaction of two uncharged molecules in the gas. The first is a precursor for atomic layer or chemical vapour deposition, a fragment of one or the product of its earlier exchanges, and the other a co-reactant, etchant, by-product or radical that it may meet. Such reactions run where doses overlap, and are only analogues of those on a surface. The reaction was listed by rule, so the same pair may react faster in another way, and its molecules may never have been made. Each is taken as a monomer, though some, such as BH3 and many of Al's, dimerise. Formulas show which atoms are joined, and no multiple bonds.", "method": {"program": "PySCF 2.15.1, in Gaussian basis sets with density fitting. Elements beyond Kr have scalar-relativistic core potentials, and lighter ones no relativity.", "search": "The learned potential OrbMol-v2 searched each molecule's shapes, conformers and spins. It sought the path from random guesses with the bonds half made, and by drawing the free molecules together, and followed each saddle down on both sides. Isomers of one complex are taken to interconvert freely.", "structures": "The lowest few forms of each molecule and the lowest path's saddles were relaxed in ωB97X-D3(BJ), in def2-TZVP with def2-SVP on C and H. So were that path's intermediates, and the reactants' complex and the deepest one where the potential binds them by over 34 kJ/mol, in one whole spin. That functional also gave the harmonic vibrations (by finite differences), the dipoles, the Mayer bond orders and the Hirshfeld charges, whose free atoms are spherical, spin-restricted Hartree–Fock ones.", "energies": "Single points on those structures in def2-TZVPD, with no counterpoise correction. ωB97M-V is the main method, and each molecule has the spin that is lowest in it. Open shells are unrestricted, and so is a singlet saddle, pair's complex or molecule with a partly filled d shell, where ωB97X-D3(BJ) finds that lower. Those states were tested for stability only in that functional, from which the others start. The d⁰ molecules of Cr, Ru and Os were tested too, unless a doubt says otherwise, but are taken as open shells only where all four functionals prefer that by 8 kJ/mol or more, since exact exchange favours it. Other singlet molecules are restricted and untested. r²SCAN has no exact exchange, and usually puts barriers too low. Spin–orbit coupling is left out, but for the levels of free O, OH and halogen atoms, which are from separate first-order PBE0 runs in our DFT code.", "CCSD(T)": "On restricted Hartree–Fock orbitals with a frozen core, in def2-TZVPP, plus MP2's change on going to def2-QZVPP. It isn't extrapolated to a complete basis. Transition metals' outer s and p shells, and the d shells of Ga to Br and In to I, are correlated in these valence bases with no counterpoise correction, which overbinds their saddles and complexes (by up to 26 kJ/mol, or 39%, in a few tests in MP2).", "thermal_terms": "Ideal gases at 1 bar, of rigid rotors with unscaled harmonic vibrations, each in one conformer. The entropy of modes under about 100 cm⁻¹ is damped by Grimme's formula. All the methods share these terms.", "rates": "Transition-state theory from the free reactants over each saddle, with Eckart's tunnelling. That is in series with their meeting, as hard spheres 5 Å across, and with the products' parting, by detailed balance with such a meeting (or for a single product, with its falling apart at kT/h). They're forward rates, in the limit of high pressure, with any complex in a steady state. An error of 10 kJ/mol changes one eightfold at 300 °C. The shared entropies' error can be tenfold too, and isn't in the spread."}, "known_errors": ["Against measurements on small molecules, ωB97M-V missed three of our five marks. Its reaction enthalpies are off by 7 kJ/mol on average (8%) in 27 cases with no transition metal, which passed, and by 20 (24%) in 14 with one, which missed. Its 16 rates of abstraction are off threefold on average, which passed. Its 12 other rates are off twentyfold, and their changes between like cases by 106%, which missed. The worst are its only two of transition metals: Ti(NMe2)4 with NH3 is ten million times too slow, for no known reason, and Fe(CO)4 with H2, which changes spin, 20,000 times too fast. Its 20 activation energies are off by 7 kJ/mol (42%), which missed. In that order CCSD(T), which lacks that Ti case, is off by 6%, 16%, elevenfold, eightfold and 21%. Four more cases have no calculated rate. Nearly all the rates are of silanes and germanes, and none is of Mo, W, Ru, Rh or Ir, nor of an exchange between centres, a silylation, an addition to an oxo or a transfer of O.", "In 47 random cases with a rate, most of them small, a separate search from other random starts gave one over ten times higher in 1 (2%), by 300,000 times, and over ten times lower in 2.", "DFT refines only the potential's lowest saddle for a stage, unless that fails. "], "molecules": {"Hf(CH3O)3F": {"spin": "singlet", "reacting_bonds": ["Hf–O 1.92 Å, order 1.00"], "charges_e": ["Hf +0.91"], "dipole_D": 2.87, "symmetry_number": 3}, "HF": {"spin": "singlet", "reacting_bonds": ["H–F 0.93 Å, order 0.97"], "dipole_D": 1.9, "symmetry_number": 1}, "Hf(CH3O)2F2": {"spin": "singlet", "reacting_bonds": ["Hf–F 1.93 Å, order 0.93"], "charges_e": ["Hf +0.95"], "dipole_D": 3.43, "symmetry_number": 2}, "CH3OH": {"spin": "singlet", "reacting_bonds": ["H–O 0.96 Å, order 0.98"], "dipole_D": 1.78, "symmetry_number": 1}}, "reaction_enthalpy_at_298_K_kJ_mol": {"ωB97M-V": -43.7, "PW6B95-D3(BJ)": -42.3, "PBE0-D3(BJ)": -42.4, "r²SCAN-D4": -46.6, "CCSD(T)": -37.5, "range": "9.1 kJ/mol, 21% of their mean size", "signs": "agree"}, "of_which_zero_point_kJ_mol": 7.3, "reaction_entropy_at_298_K_J_mol_K": 16.9, "ωB97M-V_reaction_free_energy_at_1_bar_kJ_mol": {"100 °C": -50.9, "200 °C": -53.8, "300 °C": -56.7, "400 °C": -59.7}, "paths": [{"whole_spin": "singlet", "tries": 88, "path": "The lowest found. A lower one may exist.", "stages": [{"no_barrier": "On the potential the free reactants can fall together into the products' complex with no barrier. ωB97X-D3(BJ) single points at 21 places on that approach, from +2 to -126 kJ/mol over those molecules in their lowest spins, show none over 4 kJ/mol, though one between two of them wouldn't show, and that functional and basis tend to bind more than ωB97M-V does."}], "lowest_complexes_found": [{"what": "the products' complex", "enthalpy_over_the_free_reactants_at_298_K_kJ_mol": {"ωB97M-V": -111.8, "PW6B95-D3(BJ)": -103.8, "PBE0-D3(BJ)": -103.3, "r²SCAN-D4": -114.6, "range": "11.3 kJ/mol, 10% of their mean size", "signs": "agree"}, "entropy_at_298_K_J_mol_K": -138.0, "parting": ["Hf–O 2.34 Å, order 0.29", "H–F 2.46 Å, order 0.00"], "forming": ["Hf–F 1.96 Å, order 0.86", "H–O 0.97 Å, order 0.94"], "charge_on_the_first_reactants_atoms_e": 0.11}]}], "rates": {"no_saddle": "The methods enter only by the reaction's free energy, so their agreement says nothing of the rate's error.", "°C": [100, 200, 300, 400], "log10_rate_constant_cm3_per_molecule_and_s": {"hard spheres": [-9.3, -9.2, -9.2, -9.2]}, "ωB97M-V_log10_chance_per_collision": [0.0, 0.0, 0.0, 0.0], "ωB97M-V_limited_at_300_°C_by": "the reactants' meeting, so this is only a ceiling, and the need to line up can make the real rate far lower"}, "run_times": ["search over shapes, conformers and spins, with the learned potential OrbMol-v2, 4 runs (2 to 17 atoms): 12 to 53 s each on 4 vCPUs (AMD EPYC, Intel Xeon).", "ωB97X-D3(BJ) relaxations and vibrations, and single points in four functionals, in PySCF, 2 runs (13 to 17 atoms): 510 to 1,265 s each on 8 vCPUs (AMD EPYC, Intel Xeon).", "ωB97X-D3(BJ) relaxations and vibrations, and single points in four functionals, in PySCF, 2 runs (2 to 6 atoms): 10 to 31 s each on 4 vCPUs (AMD EPYC).", "search for a reaction's path, with the learned potential OrbMol-v2 (19 atoms): 522 s on 16 vCPUs (AMD EPYC).", "ωB97X-D3(BJ) single points along a path, in PySCF (19 atoms): 536 s on 8 vCPUs (AMD EPYC).", "ωB97X-D3(BJ) relaxation of a complex, its vibrations, and single points in four functionals, in PySCF, 2 runs (19 atoms): 1,724 to 3,231 s each on 8 vCPUs (AMD EPYC).", "CCSD(T) in a triple-zeta basis, and MP2 in that and a quadruple-zeta one, in PySCF (17 atoms): 3,328 s on 32 vCPUs (AMD EPYC).", "CCSD(T) in a triple-zeta basis, and MP2 in that and a quadruple-zeta one, in PySCF, 2 runs (2 to 6 atoms): 4 to 21 s each on 4 vCPUs (AMD EPYC).", "CCSD(T) in a triple-zeta basis, and MP2 in that and a quadruple-zeta one, in PySCF (13 atoms): 1,776 s on 16 vCPUs (AMD EPYC)."]}